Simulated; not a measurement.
{"series": "Selective deposition: MoCl₅ [molybdenum pentachloride] on a layer of APTES [(3-aminopropyl)triethoxysilane] on each surface", "what_changes": "the surface", "about": "These values are gathered from the members' own records, and the series may have further members that aren't given here. A pair of members is compared in the methods that have both. The methods disagree on it if two put it in opposite orders, each by more than any stated margin, and it's otherwise too close to tell if one is within that margin. Signs are counted likewise. A percentage is null where the mean size is within the margin. Agreement between methods doesn't show that they're right.", "quantities": [{"quantity": "the whole precursor's adsorption energy on the full layer, in eV", "methods_and_checks": ["Plane-wave PAW DFT on slabs in the DFT code. Learned potentials proposed the structures, r²SCAN+rVV10 converged them, and any other method is a single point on those. Energies have no zero-point terms. Each member has the fastest of its searched reactions, by transition-state theory at 250 °C and 10 Pa, so the sort can change along the series. A product can fall back until its by-product leaves, or until a further step uses it up, which is assumed to take a second. An H atom that splits off an arriving molecule on a metal is assumed not to return. The layer is one packing in a small periodic cell, on an ideal slab, and a missing molecule repeats in every cell. A real layer has a range of gaps, and boundaries and dirt, and can spread aside to make room. A co-reactant can also change it, as by hydrolysing a silane's remaining ligands. So these numbers don't say whether a real film grows. No barrier in a layer has been checked against a measurement. Forty cases on layers were searched again, from another seed and with twice the effort. In r²SCAN+rVV10, 76 bound states moved by 0.06 eV on average (5% of the binding), and three were lower by 0.2 to 0.9 eV. 126 reactions' tops moved by 0.15 eV (13% of their mean distance from the gas's level): 12 were lower by 0.2 to 1.3 eV, and 14 higher by 0.2 to 1.0. So the fastest rate at 250 °C moved over a hundredfold on 17 of 75 faces. Both searches share their potentials and their rules for sites, and can miss the same path. These are calculated steps on ideal slabs, and no forecast of whether or where a film grows, even where the methods agree. A rule that we built on such steps called 22 of 50 published cases of selective deposition rightly (44%), where always saying “no selectivity” gets 25."], "members": [{"member": "amorphous Al₂O₃ with 7.2 OH per nm²", "r²SCAN+rVV10": -2.01, "rev-vdW-DF2": -1.68, "optB88-vdW": -2.02, "HSE06-D3(BJ)": -2.2}, {"member": "amorphous SiO₂ with 4.1 OH per nm²", "r²SCAN+rVV10": -0.66, "rev-vdW-DF2": -0.62, "optB88-vdW": -0.87, "HSE06-D3(BJ)": -0.81}, {"member": "bare TiN(100)", "r²SCAN+rVV10": -5.05, "rev-vdW-DF2": -3.85, "optB88-vdW": -4.25}, {"member": "bare W(110)", "note": "It's held by a transfer of charge, with no bond, and so this depends on its coverage.", "r²SCAN+rVV10": -2.74, "rev-vdW-DF2": -2.22, "optB88-vdW": -2.5}], "agreement": {"margin": 0.1, "all methods": {"on_each_member's_sign": {"agree": 4, "disagree": 0}, "on_each_pair's_order": {"agree": 6, "disagree": 0}}, "rev-vdW-DF2 against r²SCAN+rVV10": {"on_each_member's_sign": {"agree": 4, "disagree": 0}, "on_each_pair's_order": {"agree": 6, "disagree": 0}, "mean_difference": 0.522, "mean_absolute_difference_as_percent_of_the_mean_size": 20.0, "mean_absolute_difference_in_changes_between_members_as_percent_of_their_mean_size": 26.4}, "optB88-vdW against r²SCAN+rVV10": {"on_each_member's_sign": {"agree": 4, "disagree": 0}, "on_each_pair's_order": {"agree": 6, "disagree": 0}, "mean_difference": 0.205, "mean_absolute_difference_as_percent_of_the_mean_size": 12.0, "mean_absolute_difference_in_changes_between_members_as_percent_of_their_mean_size": 23.6}, "HSE06-D3(BJ) against r²SCAN+rVV10": {"on_each_member's_sign": {"agree": 2, "disagree": 0}, "on_each_pair's_order": {"agree": 1, "disagree": 0}, "mean_difference": -0.17, "mean_absolute_difference_as_percent_of_the_mean_size": 12.7, "mean_absolute_difference_in_changes_between_members_as_percent_of_their_mean_size": 3.0}}}, {"quantity": "the energy of the fastest reaction's top on the full layer, from the reactants, in eV", "methods_and_checks": ["Plane-wave PAW DFT on slabs in the DFT code. Learned potentials proposed the structures, r²SCAN+rVV10 converged them, and any other method is a single point on those. Energies have no zero-point terms. Each member has the fastest of its searched reactions, by transition-state theory at 250 °C and 10 Pa, so the sort can change along the series. A product can fall back until its by-product leaves, or until a further step uses it up, which is assumed to take a second. An H atom that splits off an arriving molecule on a metal is assumed not to return. The layer is one packing in a small periodic cell, on an ideal slab, and a missing molecule repeats in every cell. A real layer has a range of gaps, and boundaries and dirt, and can spread aside to make room. A co-reactant can also change it, as by hydrolysing a silane's remaining ligands. So these numbers don't say whether a real film grows. No barrier in a layer has been checked against a measurement. Forty cases on layers were searched again, from another seed and with twice the effort. In r²SCAN+rVV10, 76 bound states moved by 0.06 eV on average (5% of the binding), and three were lower by 0.2 to 0.9 eV. 126 reactions' tops moved by 0.15 eV (13% of their mean distance from the gas's level): 12 were lower by 0.2 to 1.3 eV, and 14 higher by 0.2 to 1.0. So the fastest rate at 250 °C moved over a hundredfold on 17 of 75 faces. Both searches share their potentials and their rules for sites, and can miss the same path. These are calculated steps on ideal slabs, and no forecast of whether or where a film grows, even where the methods agree. A rule that we built on such steps called 22 of 50 published cases of selective deposition rightly (44%), where always saying “no selectivity” gets 25."], "members": [{"member": "amorphous Al₂O₃ with 7.2 OH per nm²", "note": "O–H* + MoCl₅ → O–MoCl₄* + HCl. Somewhere on its path other bonds changed too, or an inhibitor was pushed up.", "r²SCAN+rVV10": -1.13, "rev-vdW-DF2": -0.92, "optB88-vdW": -1.15, "HSE06-D3(BJ)": -1.26}, {"member": "amorphous SiO₂ with 4.1 OH per nm²", "note": "[C₇H₁₇NO₂Si]H* + MoCl₅ → [C₇H₁₇NO₂Si]MoCl₄* + HCl, where the inhibitor's group is in square brackets.", "r²SCAN+rVV10": -0.18, "rev-vdW-DF2": -0.11, "optB88-vdW": -0.29, "HSE06-D3(BJ)": -0.23}, {"member": "bare TiN(100)", "note": "No further reaction was searched, since in the learned potential the precursor reacts freely with the face itself. The products of scission of its Mo–Cl bond didn't keep their bonds as DFT relaxed them."}, {"member": "bare W(110)", "note": "MoCl₅ → MoCl₄* + Cl*, where the product has changes beyond this equation (1 more Cl parted from the Mo). Its top is a constrained structure, and no saddle. Somewhere on its path other bonds changed too, or an inhibitor was pushed up.", "r²SCAN+rVV10": -4.65, "rev-vdW-DF2": -4.11, "optB88-vdW": -4.12}], "agreement": {"margin": 0.1, "all methods": {"on_each_member's_sign": {"agree": 3, "disagree": 0}, "on_each_pair's_order": {"agree": 3, "disagree": 0}}, "rev-vdW-DF2 against r²SCAN+rVV10": {"on_each_member's_sign": {"agree": 3, "disagree": 0}, "on_each_pair's_order": {"agree": 3, "disagree": 0}, "mean_difference": 0.273, "mean_absolute_difference_as_percent_of_the_mean_size": 13.8, "mean_absolute_difference_in_changes_between_members_as_percent_of_their_mean_size": 10.5}, "optB88-vdW against r²SCAN+rVV10": {"on_each_member's_sign": {"agree": 3, "disagree": 0}, "on_each_pair's_order": {"agree": 3, "disagree": 0}, "mean_difference": 0.133, "mean_absolute_difference_as_percent_of_the_mean_size": 11.1, "mean_absolute_difference_in_changes_between_members_as_percent_of_their_mean_size": 14.3}, "HSE06-D3(BJ) against r²SCAN+rVV10": {"on_each_member's_sign": {"agree": 2, "disagree": 0}, "on_each_pair's_order": {"agree": 1, "disagree": 0}, "mean_difference": -0.09, "mean_absolute_difference_as_percent_of_the_mean_size": 13.7, "mean_absolute_difference_in_changes_between_members_as_percent_of_their_mean_size": 8.4}}}, {"quantity": "the whole precursor's adsorption energy on the layer with one molecule missing, in eV", "methods_and_checks": ["Plane-wave PAW DFT on slabs in the DFT code. Learned potentials proposed the structures, r²SCAN+rVV10 converged them, and any other method is a single point on those. Energies have no zero-point terms. Each member has the fastest of its searched reactions, by transition-state theory at 250 °C and 10 Pa, so the sort can change along the series. A product can fall back until its by-product leaves, or until a further step uses it up, which is assumed to take a second. An H atom that splits off an arriving molecule on a metal is assumed not to return. The layer is one packing in a small periodic cell, on an ideal slab, and a missing molecule repeats in every cell. A real layer has a range of gaps, and boundaries and dirt, and can spread aside to make room. A co-reactant can also change it, as by hydrolysing a silane's remaining ligands. So these numbers don't say whether a real film grows. No barrier in a layer has been checked against a measurement. Forty cases on layers were searched again, from another seed and with twice the effort. In r²SCAN+rVV10, 76 bound states moved by 0.06 eV on average (5% of the binding), and three were lower by 0.2 to 0.9 eV. 126 reactions' tops moved by 0.15 eV (13% of their mean distance from the gas's level): 12 were lower by 0.2 to 1.3 eV, and 14 higher by 0.2 to 1.0. So the fastest rate at 250 °C moved over a hundredfold on 17 of 75 faces. Both searches share their potentials and their rules for sites, and can miss the same path. These are calculated steps on ideal slabs, and no forecast of whether or where a film grows, even where the methods agree. A rule that we built on such steps called 22 of 50 published cases of selective deposition rightly (44%), where always saying “no selectivity” gets 25."], "members": [{"member": "amorphous SiO₂ with 4.1 OH per nm²", "r²SCAN+rVV10": -1.48, "rev-vdW-DF2": -1.26, "optB88-vdW": -1.52, "HSE06-D3(BJ)": -1.51}, {"member": "bare TiN(100)", "r²SCAN+rVV10": -7.26, "rev-vdW-DF2": -6.29, "optB88-vdW": -6.57}, {"member": "bare W(110)", "r²SCAN+rVV10": -7.13, "rev-vdW-DF2": -6.55, "optB88-vdW": -6.51}], "agreement": {"margin": 0.1, "all methods": {"on_each_member's_sign": {"agree": 3, "disagree": 0}, "on_each_pair's_order": {"agree": 2, "disagree": 1}}, "rev-vdW-DF2 against r²SCAN+rVV10": {"on_each_member's_sign": {"agree": 3, "disagree": 0}, "on_each_pair's_order": {"agree": 2, "disagree": 1}, "mean_difference": 0.59, "mean_absolute_difference_as_percent_of_the_mean_size": 11.2, "mean_absolute_difference_in_changes_between_members_as_percent_of_their_mean_size": 13.0}, "optB88-vdW against r²SCAN+rVV10": {"on_each_member's_sign": {"agree": 3, "disagree": 0}, "on_each_pair's_order": {"agree": 2, "disagree": 0, "too_close_to_tell": 1}, "mean_difference": 0.423, "mean_absolute_difference_as_percent_of_the_mean_size": 8.5, "mean_absolute_difference_in_changes_between_members_as_percent_of_their_mean_size": 12.6}}}, {"quantity": "the energy of the fastest reaction's top on the layer with one molecule missing, from the reactants, in eV", "methods_and_checks": ["Plane-wave PAW DFT on slabs in the DFT code. Learned potentials proposed the structures, r²SCAN+rVV10 converged them, and any other method is a single point on those. Energies have no zero-point terms. Each member has the fastest of its searched reactions, by transition-state theory at 250 °C and 10 Pa, so the sort can change along the series. A product can fall back until its by-product leaves, or until a further step uses it up, which is assumed to take a second. An H atom that splits off an arriving molecule on a metal is assumed not to return. The layer is one packing in a small periodic cell, on an ideal slab, and a missing molecule repeats in every cell. A real layer has a range of gaps, and boundaries and dirt, and can spread aside to make room. A co-reactant can also change it, as by hydrolysing a silane's remaining ligands. So these numbers don't say whether a real film grows. No barrier in a layer has been checked against a measurement. Forty cases on layers were searched again, from another seed and with twice the effort. In r²SCAN+rVV10, 76 bound states moved by 0.06 eV on average (5% of the binding), and three were lower by 0.2 to 0.9 eV. 126 reactions' tops moved by 0.15 eV (13% of their mean distance from the gas's level): 12 were lower by 0.2 to 1.3 eV, and 14 higher by 0.2 to 1.0. So the fastest rate at 250 °C moved over a hundredfold on 17 of 75 faces. Both searches share their potentials and their rules for sites, and can miss the same path. These are calculated steps on ideal slabs, and no forecast of whether or where a film grows, even where the methods agree. A rule that we built on such steps called 22 of 50 published cases of selective deposition rightly (44%), where always saying “no selectivity” gets 25."], "members": [{"member": "amorphous SiO₂ with 4.1 OH per nm²", "note": "O–H* + MoCl₅ → O–MoCl₄* + HCl.", "r²SCAN+rVV10": -0.37, "rev-vdW-DF2": -0.23, "optB88-vdW": -0.48, "HSE06-D3(BJ)": -0.45}, {"member": "bare TiN(100)", "note": "MoCl₅ → MoCl₄* + Cl*.", "r²SCAN+rVV10": -6.34, "rev-vdW-DF2": -5.48, "optB88-vdW": -5.79}, {"member": "bare W(110)", "note": "MoCl₅ → its products* (Mo–Cl parted). It's taken to have no barrier, which DFT didn't test. Somewhere on its path inhibitors have moved across the face, with no barrier calculated for that."}], "agreement": {"margin": 0.1, "all methods": {"on_each_member's_sign": {"agree": 2, "disagree": 0}, "on_each_pair's_order": {"agree": 1, "disagree": 0}}, "rev-vdW-DF2 against r²SCAN+rVV10": {"on_each_member's_sign": {"agree": 2, "disagree": 0}, "on_each_pair's_order": {"agree": 1, "disagree": 0}, "mean_difference": 0.5, "mean_absolute_difference_as_percent_of_the_mean_size": 14.9, "mean_absolute_difference_in_changes_between_members_as_percent_of_their_mean_size": 12.1}, "optB88-vdW against r²SCAN+rVV10": {"on_each_member's_sign": {"agree": 2, "disagree": 0}, "on_each_pair's_order": {"agree": 1, "disagree": 0}, "mean_difference": 0.22, "mean_absolute_difference_as_percent_of_the_mean_size": 9.8, "mean_absolute_difference_in_changes_between_members_as_percent_of_their_mean_size": 11.1}}}]}